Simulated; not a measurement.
{"subject": "a clean grain boundary", "material": "TiN (rock salt)", "boundary": "Σ51 (551)[1-10] symmetric tilt boundary", "method": "Plane-wave PAW DFT in our DFT code, at 0 K, without vibrations or spin–orbit coupling. The cell is a periodic bicrystal of 160 atoms, with two equivalent boundaries about 12 Å apart. r²SCAN relaxed its atoms (to 0.01 eV/Å, from a shaken start in place of the program's test for saddles) and its third vector, with the other two held at r²SCAN's bulk lattice. The boundary's energy is the bicrystal's excess over the perfect crystal, on the same k-points in the plane. The work of separation is the energy to part one boundary into two faces in 2 times its repeat, so it has no plastic work and no larger reconstruction. The faces are as the cut leaves them, and may keep part of the boundary. They may also be rough, or rebuild within that repeat as they relax. r²SCAN relaxed the faces on a coarser mesh, and their energy is on one as fine as the bicrystal's. Wherever its k-points in the plane aren't the bicrystal's, the work counts from a further single point of the bicrystal on them. The values in PBEsol and RPBE are single points on r²SCAN's structures, scaled evenly to each method's own bulk volume. The bicrystal's mesh has 52 k-points, a Gaussian smearing of 0.15 eV is extrapolated to none, and the smooth cutoff's middle is 510 eV in r²SCAN, 480 eV in PBEsol and 480 eV in RPBE. The search for lower electronic states was on for these energies.", "search": "Potentials only proposed the structures. 4,610 trials, many with annealing, varied the grains' slide and the boundary's number of atoms, in repeats of up to 2 coincidence cells, at the crystal's own composition. Most ran on the learned potential NEP89, and the learned potential PET-MAD ranked the best. The first two searches, which were independent, ended on the same energy. r²SCAN relaxed 5 candidates, and this is the lowest that ended soundly, or the simplest within 0.003 J/m² plus 0.7% of it. The cut is the weakest that the potential found in 889 trials, in the boundary's own repeat and a larger one. It tried flat and wavy cuts, and others from annealing which side each atom goes to, on a fitted count of broken bonds.", "lab_check": "Our energies of conducting compounds' boundaries have no lab check, as we found no usable measurement.", "our_tests": "These are of samples from all our crystals. Of 62 boundaries searched again, about three times as long and from other seeds, 4 fell by 3 to 5% in energy and no other by over 1%. In 30, grains 1.7 times as thick changed the energy by 1.3% on average (at most 6.5%), and the excess volume by 0.03 Å (10% of its mean). Relaxing 13 again, with no symmetry and the program's own tolerances and test for saddles, left 12 within 0.5%, while one grain of the other transformed. On six, VASP's r²SCAN was within 3% of our DFT code's in the work of separation, and in the energy within 4%, or 0.003 J/m² for a twin of 0.02.", "doubts": ["Its work of separation is an upper bound, as a larger repeat or a further search may find a weaker cut."], "geometry": {"relation": "The upper grain is the lower one turned by 180° about the boundary's normal.", "disorientation_deg": 16.1, "lower_grain's_directions": {"x": "[1-10]", "y": "[1 1 -10]"}, "r²SCAN_lattice_constants_A": [4.232, 4.232, 4.232], "in_series": ["symmetric tilt about [1-10], at 163.9° (the tilt angle, which is 0° on (001))"]}, "boundary_energy_J_m2": {"r²SCAN": 2.156, "PBEsol": 2.19, "RPBE": 1.855}, "work_of_separation_J_m2": {"r²SCAN": 2.57, "PBEsol": 2.69, "RPBE": 1.58}, "agreement": "The methods agree on the sign of the boundary's energy, and span 16% of r²SCAN's value. The methods agree on the sign of the work of separation, and span 43% of r²SCAN's value.", "r²SCAN_plain_faces": {"about": "r²SCAN relaxed the perfect crystal's slab, 14 Å thick or more and in its smallest repeat, at the flat cut on this plane that the potential found weakest. Where the grains' planes differ, it's the mean of their two slabs. They weren't rebuilt, and here lie well above the faces that the boundary's own cut leaves. The work to those faces is the work of that cleaving less the boundary's energy.", "work_of_cleaving_the_perfect_crystal_J_m2": 6.03, "work_of_separation_to_those_faces_J_m2": 3.87}, "r²SCAN_form": {"about": "A bond joins unlike atoms within 2.64 Å, so any between like atoms go uncounted. An atom is disturbed if its nearest shells, of twelve or more atoms, lie, as a root mean square, over a tenth of the shortest bond from their places in either grain. A hole's radius is the distance from its middle to the nearest nucleus. Counts are for one boundary.", "excess_volume_A3_per_A2": 0.34, "repeat_in_coincidence_cells": 2, "repeat's_area_A2": 64.0, "the_boundary's_plane_is": "a glide plane", "disturbed_atoms_per_nm2": 53.2, "net_bonds_missing_per_nm2": 9.4, "bonds_cut_in_separation_per_nm2": 29.7, "shortest_distances_A": {"bicrystal": {"N–N": 2.67, "N–Ti": 1.99, "Ti–Ti": 2.71}, "bulk": {"N–N": 2.99, "N–Ti": 2.12, "Ti–Ti": 2.99}}, "roomiest_hole's_radius_A": {"bicrystal": 1.97, "bulk": 1.83}}, "r²SCAN_sites": {"about": "The 12 most disturbed of the boundary's unlike sites, and then the bulk's.", "columns": ["element", "height_over_the_boundary_A", "in_each_repeat", "bonds", "shortest_bond_A", "mean_bond_A", "voronoi_volume_A3", "bader_charge_e", "moment_muB"], "rows": [["Ti", 0.88, 2, 4, 1.99, 2.08, 13.0, 1.55, 0.22], ["Ti", 0.01, 2, 5, 1.99, 2.01, 9.7, 1.64, 0.12], ["N", 1.35, 2, 5, 2.01, 2.04, 10.1, -1.7, 0.01], ["N", 0.08, 2, 6, 2.13, 2.23, 11.4, -1.85, 0.0], ["N", 2.24, 2, 5, 2.0, 2.08, 10.9, -1.71, 0.01], ["N", 2.24, 2, 5, 1.99, 2.08, 11.0, -1.71, 0.01], ["N", 1.32, 2, 6, 2.01, 2.07, 8.9, -1.82, 0.0], ["Ti", 1.69, 2, 6, 2.1, 2.19, 10.4, 1.79, 0.03], ["Ti", 1.7, 2, 6, 2.07, 2.19, 10.4, 1.8, 0.01], ["Ti", 3.6, 2, 6, 2.05, 2.12, 9.5, 1.87, -0.01], ["Ti", 2.67, 2, 6, 2.01, 2.09, 9.1, 1.86, -0.01], ["Ti", 2.67, 2, 6, 2.01, 2.09, 9.0, 1.87, -0.01], ["Ti", "bulk", null, 6, 2.12, 2.12, 9.5, 1.83, 0.0], ["N", "bulk", null, 6, 2.12, 2.12, 9.5, -1.83, 0.0]]}, "r²SCAN_other_forms": [{"repeat_in_coincidence_cells": 2, "boundary_energy_J_m2": 2.189, "excess_volume_A3_per_A2": 0.47}, {"repeat_in_coincidence_cells": 1, "boundary_energy_J_m2": 2.193, "excess_volume_A3_per_A2": 0.36}], "r²SCAN_structure": {"about": "The relaxed bicrystal, in Cartesian Å. One boundary lies at z = 12.19, and the other at about 0.", "cell": [[5.985, 0.0, 0.0], [-1.496, 10.686, 0.0], [0.0, 0.0, 24.384]], "atoms": ["N 2.99 1.36 0.00", "Ti 0.00 3.35 0.01", "Ti 1.49 9.91 0.04", "N 1.50 7.73 0.08", "Ti 1.50 5.75 0.88", "N 1.50 3.61 1.32", "N 4.49 3.52 1.35", "Ti 1.50 1.45 1.49", "Ti 4.49 1.40 1.51", "N 3.00 10.01 1.54", "N 0.00 10.03 1.54", "Ti -0.02 7.92 1.69", "Ti 3.02 7.94 1.70", "N 0.04 5.89 2.24", "N 2.95 5.89 2.24", "Ti 3.00 3.83 2.67", "Ti -0.01 3.85 2.67", "N 0.00 1.65 2.93", "N 2.99 1.66 2.94", "Ti 4.49 10.19 3.06", "Ti 1.49 10.22 3.09", "N 4.49 8.15 3.29", "N 1.50 8.17 3.30", "Ti 4.49 6.13 3.60", "Ti 1.50 6.15 3.75", "N 1.50 4.00 4.12", "N 4.49 4.00 4.12", "Ti 1.50 1.85 4.38", "Ti 4.49 1.85 4.38", "N 2.99 10.46 4.59", "N 0.00 10.46 4.59", "Ti 0.00 8.39 4.84", "Ti 2.99 8.38 4.84", "N 3.01 6.29 5.17", "N -0.01 6.29 5.17", "Ti 0.00 4.19 5.55", "Ti 2.99 4.19 5.58", "N 2.99 2.10 5.87", "N 0.00 2.10 5.87", "Ti 4.49 10.68 6.08", "Ti 2.99 0.00 6.11", "N 1.50 8.59 6.32", "N 4.49 8.59 6.33", "Ti 4.49 6.49 6.61", "Ti 1.49 6.50 6.65", "N 1.51 4.39 7.03", "N 4.47 4.39 7.03", "Ti 4.49 2.30 7.35", "Ti 1.49 2.30 7.35", "N 1.50 0.23 7.60", "N 4.49 0.23 7.60", "Ti 2.99 8.83 7.81", "Ti 0.00 8.83 7.82", "N 3.00 6.69 8.07", "N 0.00 6.68 8.07", "Ti 0.00 4.54 8.44", "Ti 2.99 4.56 8.59", "N 0.00 2.52 8.89", "N 2.99 2.53 8.90", "Ti 0.00 0.47 9.10", "Ti 2.99 0.50 9.14", "N 4.49 9.03 9.26", "N 1.50 9.03 9.26", "Ti 1.50 6.84 9.52", "Ti 4.48 6.86 9.52", "N 4.54 4.79 9.95", "N 1.45 4.79 9.95", "Ti 4.47 2.74 10.50", "Ti 1.52 2.76 10.50", "N 1.50 0.66 10.65", "N 4.49 0.68 10.65", "Ti 2.99 9.28 10.69", "Ti 0.00 9.24 10.70", "N 2.99 7.16 10.84", "N 0.00 7.07 10.87", "Ti -0.01 4.94 11.31", "N 0.00 2.96 12.11", "Ti 0.00 0.77 12.15", "Ti 1.50 7.34 12.19", "N 4.49 9.33 12.19", "N 1.50 9.33 12.20", "Ti 4.49 7.34 12.20", "Ti 3.00 0.77 12.23", "N 2.99 2.96 12.27", "Ti 2.99 4.94 13.07", "N 2.99 7.07 13.51", "N 0.00 7.16 13.54", "Ti 2.99 9.24 13.68", "Ti 0.00 9.28 13.70", "N 1.49 0.68 13.73", "N 4.49 0.66 13.73", "Ti 4.51 2.76 13.88", "Ti 1.47 2.74 13.89", "N 4.45 4.79 14.43", "N 1.54 4.79 14.43", "Ti 4.50 6.84 14.86", "Ti 1.48 6.86 14.86", "N 4.49 9.03 15.13", "N 1.49 9.03 15.13", "Ti 0.00 0.50 15.25", "Ti 3.00 0.47 15.29", "N 0.00 2.53 15.48", "N 2.99 2.52 15.49", "Ti 0.00 4.56 15.79", "Ti 2.99 4.54 15.95", "N 2.99 6.68 16.31", "N 0.00 6.69 16.31", "Ti 2.99 8.83 16.57", "Ti 0.00 8.83 16.57", "N 1.50 0.23 16.78", "N 4.49 0.23 16.78", "Ti 4.49 2.30 17.03", "Ti 1.50 2.30 17.04", "N 1.48 4.39 17.36", "N 4.50 4.39 17.36", "Ti 4.49 6.50 17.74", "Ti 1.50 6.49 17.77", "N 1.50 8.59 18.06", "N 4.49 8.59 18.06", "Ti 0.00 0.00 18.28", "Ti 1.50 10.68 18.30", "N 0.00 2.10 18.52", "N 2.99 2.10 18.52", "Ti 0.00 4.19 18.80", "Ti 3.00 4.19 18.84", "N 2.98 6.29 19.22", "N 0.01 6.29 19.22", "Ti 0.00 8.38 19.54", "Ti 2.99 8.39 19.54", "N 2.99 10.46 19.79", "N 0.00 10.46 19.80", "Ti 1.50 1.85 20.00", "Ti 4.49 1.85 20.01", "N 1.49 4.00 20.26", "N 4.49 4.00 20.27", "Ti 4.49 6.15 20.63", "Ti 1.50 6.13 20.78", "N 4.49 8.17 21.08", "N 1.50 8.15 21.09", "Ti 4.49 10.22 21.29", "Ti 1.50 10.19 21.33", "N 0.00 1.66 21.45", "N 2.99 1.65 21.45", "Ti 0.01 3.83 21.71", "Ti 2.98 3.85 21.71", "N -0.05 5.89 22.14", "N 3.04 5.89 22.15", "Ti 0.02 7.94 22.69", "Ti 2.97 7.92 22.69", "N 2.99 10.03 22.84", "N 0.00 10.01 22.84", "Ti 1.50 1.40 22.88", "Ti 4.49 1.45 22.89", "N 1.50 3.52 23.03", "N 4.49 3.61 23.06", "Ti 4.50 5.75 23.51", "N 4.49 7.73 24.30", "Ti 4.49 9.91 24.34", "Ti 2.99 3.35 24.38", "N 0.00 1.36 24.38"]}, "notes_on_the_results": {"doubts": ["In r²SCAN the bicrystal is spin-polarised.", "In r²SCAN, PBEsol and RPBE the cleaved cell is spin-polarised."]}, "run_times": ["search for the boundary's low forms, on the learned potential NEP89 (in LAMMPS) and the learned potential PET-MAD, 4 runs: 852 to 1,165 s each on 16 vCPUs (AMD EPYC, Intel Xeon).", "r²SCAN relaxation of the bulk, in our DFT code (2 atoms): 16 s on 16 vCPUs (AMD EPYC).", "r²SCAN relaxation of one form of the boundary, with single points of it and of the perfect crystal, in our DFT code, 2 runs (160 atoms): 219 to 285 s each on 32 vCPUs (AMD EPYC).", "r²SCAN relaxation of one form of the boundary, with single points of it and of the perfect crystal, in our DFT code, 3 runs (80 to 88 atoms): 212 to 1,017 s each on 16 vCPUs (AMD EPYC, Intel Xeon, Intel Xeon 6975P-C).", "r²SCAN single points of the bicrystal and the perfect crystal, in our DFT code, 2 runs (160 atoms): 975 to 3,261 s each on 32 vCPUs (AMD EPYC, AMD EPYC 9755).", "search for the weakest cut, on the learned potential PET-MAD, 2 runs (160 to 320 atoms): 192 to 271 s each on 16 vCPUs (AMD EPYC).", "r²SCAN relaxation and single point of the cleaved cell, in our DFT code (160 atoms): 3,130 s on 32 vCPUs (AMD EPYC).", "search for the weakest cut, by annealing on broken bonds and then on the learned potential PET-MAD, 2 runs (160 to 320 atoms): 296 to 908 s each on 16 vCPUs (AMD EPYC).", "r²SCAN relaxation and single point of the cleaved cell, in our DFT code (320 atoms): 753 s on one H100.", "r²SCAN single point of the bicrystal, on the k-points of its wider cleaved cell, in our DFT code (160 atoms): 186 s on one H100.", "PBEsol relaxation of the bulk, in our DFT code (2 atoms): 14 s on 16 vCPUs (AMD EPYC).", "PBEsol single points of the bicrystal and the perfect crystal, in our DFT code (160 atoms): 801 s on 32 vCPUs (AMD EPYC 9755).", "PBEsol single point of the cleaved cell, in our DFT code (320 atoms): 126 s on one H100.", "PBEsol single point of the bicrystal, on the k-points of its wider cleaved cell, in our DFT code (160 atoms): 30 s on one H100.", "RPBE relaxation of the bulk, in our DFT code (2 atoms): 17 s on 16 vCPUs (AMD EPYC).", "RPBE single points of the bicrystal and the perfect crystal, in our DFT code (160 atoms): 677 s on 32 vCPUs (AMD EPYC 9755).", "RPBE single point of the cleaved cell, in our DFT code (320 atoms): 138 s on one H100.", "RPBE single point of the bicrystal, on the k-points of its wider cleaved cell, in our DFT code (160 atoms): 43 s on one H100.", "r²SCAN single points of the bicrystal and the perfect crystal, in our DFT code (88 atoms): 3,382 s on 16 vCPUs (Intel Xeon).", "search for the perfect crystal's weakest flat cut, on the learned potential PET-MAD (48 atoms): 20 s on 8 vCPUs (AMD EPYC).", "r²SCAN relaxation and single point of the cleaved cell, in our DFT code (48 atoms): 3,101 s on 16 vCPUs (AMD EPYC 9755)."]}